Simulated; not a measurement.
{"material": "Pnma MgB₄(100) on R-3 ZnTiO₃(0001)", "family": "junctions of semiconductors and insulators", "design": {"substrate": "ZnTiO3", "film": "MgB4", "fit": 1}, "method": "One abrupt interface between two stoichiometric slabs in vacuum, at 0 K, with the film strained to the substrate. Indices are on the axes of each space group's standard setting. Each crystal was relaxed beforehand in r²SCAN+rVV10 in VASP. The learned potential PET-MAD ranked its faces and endings, and with D3 chose the arrangement, and but for magnetic metals and some other magnets set the film's thinning and inner displacements and each slab's far face, which DFT holds as they are. r²SCAN+rVV10 in our DFT code (PAW, 480 eV, dipole correction) relaxed up to 6 Å on each side of the interface, and the same atoms of each slab alone, for up to three pairs of endings. The values are those of the pair with the highest work of separation less the cost of its two cuts, which is the potential's less what the bare slabs gain in DFT. Band edges are those of the unstrained bulk crystals in HSE06, plus any spin–orbit shift, lined up by the atoms' potentials in each slab's middle, and followed to the interface along any field there. The spin–orbit shifts of ZnTiO₃ are from r²SCAN in VASP. A bare slab's levels follow its field only until a band edge reaches the Fermi level, but the dipole follows it all the way, as the joined cell's levels do.", "check_against_measurements": {"summary": "The valence offsets were compared with published measurements on 103 pairs, whatever face was measured, and the conduction offsets on 40, many of them derived from measured gaps. They were 0.91 and 0.93 eV off (root mean square). Half of the valence offsets were within 0.38 eV, but 19 missed by over 1 eV, and the worst by 3.9 eV. Sorted afterwards, those with a face that is said to be made neutral by a partly filled plane, or with a warning of a field, did no better than predicting no change, and those with a gap of over 6 eV were about 1.2 eV off. The work and the dipole are unchecked. About a fifth of the library was added after this comparison: most of its magnets, ordered alloys and semimetals, every crystal of over 24 atoms, and those with Pr, Nd or a noble gas.", "properties": {"valence offset": {"bar": "missed, with a mean error in a change of 0.92 eV, against a bar of 0.35 and 1.76 for predicting no change", "least_change_taken_as_resolved": "0.95 eV"}, "conduction offset": {"bar": "missed, with a mean error in a change of 0.70 eV, against a bar of 0.35 and 1.42 for predicting no change", "least_change_taken_as_resolved": "0.95 eV"}}}, "known_limit": "Our DFT code often warns that a k-mesh, which is shifted off Γ, lacks the crystal's symmetry. For 107 bulk crystals with that warning, the HSE06 gaps were within 0.1 eV of VASP's. Its effect on the slabs is untested.", "warnings": ["Nothing tests how far the two crystals would react in time, or whether this interface could be grown. Other faces, endings or oxygen contents can give very different values."], "caution": "Some of these results are doubtful; see the notes after them.", "substrate": {"formula": "ZnTiO3", "space_group": "R-3", "lattice_lengths_A": [5.069, 5.069, 13.822], "face": "(0001)", "cells_in_the_ending": 1, "outer_planes_before_relaxing": "Zn, O₃ at 0.8 Å, Ti at 1.6 Å, Ti at 2.2 Å", "on_the_relaxed_bare_face": "each element's outermost atom lies at a depth of 0.0 Å for Zn, 0.2 Å for O and 1.1 Å for Ti", "hse06_gap_eV": 4.74, "r2scan_rvv10_gap_without_spin_orbit_coupling_eV": 3.45, "spin_orbit_coupling_included": true, "bare_ionisation_energy_eV": 7.41, "bare_electron_affinity_eV": 2.67}, "film": {"formula": "MgB4", "space_group": "Pnma", "lattice_lengths_A": [5.467, 4.377, 7.393], "face": "(100)", "cells_in_the_ending": 1, "outer_planes_before_relaxing": "MgB, B₂ at 0.5 Å, B at 1.0 Å, B at 1.3 Å", "on_the_relaxed_bare_face": "each element's outermost atom lies at a depth of 0.0 Å for B and 0.1 Å for Mg", "note": "The lattice lengths are the unstrained crystal's, and the bare levels the strained film's.", "hse06_gap_eV": 0.66, "r2scan_rvv10_gap_without_spin_orbit_coupling_eV": 0.44, "spin_orbit_coupling_included": false, "bare_ionisation_energy_eV": null, "bare_electron_affinity_eV": null}, "fit": "2 cells of MgB₄(100) on 3 of ZnTiO₃(0001), with [01-1] along [10-10], in 66.8 Å² and 280 atoms; the film is strained by +2.9% and +0.3% in the plane and −2.1% along its normal", "values": {"valence_offset_eV": 3.98, "conduction_offset_eV": -0.1, "work_of_separation_J_per_m2": 1.29, "shortest_distance_across_A": 2.03, "interface_dipole_eV": -0.12, "alignment": "between types I and II, as the two conduction edges are nearly level"}, "standard_errors": {}, "definitions": {"valence_offset_eV": "The film's valence edge less the substrate's.", "conduction_offset_eV": "The film's conduction edge less the substrate's.", "work_of_separation_J_per_m2": "The energy to part the interface into two relaxed slabs, with the film still strained.", "shortest_distance_across_A": "The shortest distance between an atom of the substrate and one of the film.", "interface_dipole_eV": "How far joining raises the film's levels against the substrate's, from where a common vacuum level puts them."}, "search": ["the learned potential PET-MAD, with D3's dispersion, relaxed 32 placings, and has a work of separation of 1.41 J/m² for this one", "ZnTiO₃ ends, before relaxing and in one cell of its face, in Zn, O₃ at 0.8 Å, Ti at 1.6 Å, Ti at 2.2 Å", "MgB₄ ends, before relaxing and in one cell of its face, in MgB, B₂ at 0.5 Å, B at 1.0 Å, B at 1.3 Å"], "other_endings": [], "bonding": "shortest distance across 2.03 Å (Mg–O, the film's atom first); contacts within 1.17 times their covalent radii and 0.7 Å of both atoms' shortest: Mg–O 4.5 per nm² at 2.03–2.08 Å, B–Zn 4.5 per nm² at 2.21–2.38 Å, Mg–Zn 1.5 per nm² at 2.98 Å", "structure": {"cell_A": [[0.0, 8.78, 0.0], [-7.604, -4.39, 0.0], [0.0, 0.0, 51.84]], "symbols": "Zn O O O Ti Ti O O O Zn Zn O O O Ti Ti O O O Zn Zn O O O Ti Ti O O O Zn Zn O O O Ti Ti O O O Zn Zn O O O Ti Ti O O O Zn Zn O O O Ti Ti O O O Zn Zn O O O Ti Ti O O O Zn Zn O O O Ti Ti O O O Zn Zn O O O Ti Ti O O O Zn Zn O O O Ti Ti O O O Zn Zn O O O Ti Ti O O O Zn Zn O O O Ti Ti O O O Zn Mg B B B B B B B B Mg Mg B B B B B B B B Mg Mg B B B B B B B B Mg Mg B B B B B B B B Mg Mg B B B B B B B B Mg Mg B B B B B B B B Mg Mg B B B B B B B B Mg Mg B B B B B B B B Mg Mg B B B B B B B B Mg Mg B B B B B B B B Mg Mg B B B B B B B B Mg Mg B B B B B B B B Mg Mg B B B B B B B B Mg Mg B B B B B B B B Mg Mg B B B B B B B B Mg Mg B B B B B B B B Mg", "substrate_atoms": 120, "positions_from_the_learned_potential_A": [[-5.07, -0.0, 6.65], [-1.86, 0.05, 6.88], [-1.65, 2.76, 6.88], [-4.1, 1.58, 6.88], [-5.07, 2.92, 7.71], [-2.54, 1.46, 8.19], [-5.79, 4.33, 9.06], [-5.93, 1.6, 9.06], [-3.49, 2.84, 9.06], [-5.07, -0.0, 9.92], [-5.07, 2.93, 10.64], [-1.83, 3.0, 11.48], [-4.22, 1.3, 11.48], [-1.55, 0.09, 11.48], [-2.53, 1.46, 12.3], [-5.07, -0.0, 12.86], [-3.23, 2.85, 13.68], [-3.39, 0.16, 13.68], [-0.98, 1.38, 13.68], [-5.07, 2.93, 14.51], [-2.53, 1.46, 15.26], [-4.37, 1.54, 16.09], [-4.22, 4.23, 16.09], [-6.62, 3.01, 16.09], [-5.07, -0.0, 16.91], [-5.07, 2.93, 17.47], [-5.77, 1.39, 18.28], [-3.39, 3.09, 18.28], [-6.05, 4.3, 18.28], [-2.52, 1.46, 19.02], [-5.07, -0.02, 19.72], [-1.87, 0.02, 20.72], [-1.68, 2.76, 20.62], [-4.21, 1.45, 20.8], [-5.11, 3.0, 21.58], [-2.55, 1.53, 21.94], [-5.88, 4.35, 22.72], [-6.02, 1.64, 23.04], [-3.5, 2.87, 22.75], [-5.06, 0.02, 22.52], [-0.0, -0.0, 6.65], [-4.39, 4.44, 6.88], [-4.19, -1.63, 6.88], [-6.64, -2.81, 6.88], [-0.0, 2.92, 7.71], [-5.07, 5.85, 8.19], [-0.72, 4.33, 9.06], [-0.86, 1.6, 9.06], [-6.03, -1.55, 9.06], [-0.0, 8.78, 9.92], [-0.0, 2.93, 10.64], [-4.37, -1.39, 11.48], [-6.75, -3.09, 11.48], [-4.09, 4.48, 11.48], [-5.07, -2.93, 12.3], [-0.0, 0.0, 12.86], [-5.77, -1.54, 13.68], [-5.92, 4.55, 13.68], [-3.52, 5.77, 13.68], [-7.6, -1.46, 14.51], [-5.07, -2.93, 15.26], [-6.9, -2.85, 16.09], [-6.75, -0.16, 16.09], [-1.55, 3.01, 16.09], [-0.0, 0.0, 16.91], [-7.6, -1.46, 17.47], [-0.7, 1.39, 18.28], [-5.92, -1.3, 18.28], [-0.98, 4.3, 18.28], [-5.1, 5.83, 19.07], [-0.01, 0.0, 19.89], [-4.37, 4.48, 20.66], [-4.22, -1.48, 20.91], [-6.6, -2.78, 20.65], [-0.03, 2.88, 21.56], [-5.0, 5.84, 22.04], [-0.77, 4.32, 22.79], [-0.86, 1.58, 22.72], [-6.03, -1.6, 23.02], [-0.02, 0.08, 23.61], [-2.54, 4.39, 6.65], [-6.93, 0.05, 6.88], [-6.72, 2.76, 6.88], [-1.57, 5.97, 6.88], [-2.54, 7.31, 7.71], [-0.0, 5.85, 8.19], [-3.25, -0.06, 9.06], [-3.4, 5.99, 9.06], [-0.96, 7.23, 9.06], [-2.54, 4.39, 9.92], [-2.54, 7.32, 10.64], [-6.9, 3.0, 11.48], [-1.68, 5.69, 11.48], [-6.62, 0.09, 11.48], [-0.0, 5.85, 12.3], [-2.53, 4.39, 12.86], [-0.7, 7.24, 13.68], [-0.85, 4.55, 13.68], [-6.05, 1.38, 13.68], [-2.53, 7.32, 14.51], [-0.0, 5.85, 15.26], [-1.83, 5.93, 16.09], [-1.68, -0.16, 16.09], [-4.09, -1.38, 16.09], [-2.53, 4.39, 16.91], [-2.53, -1.46, 17.47], [-3.23, 5.78, 18.28], [-0.85, 7.48, 18.28], [-3.52, -0.09, 18.28], [-7.59, 1.49, 19.07], [-2.53, 4.42, 19.84], [-6.79, 0.05, 20.81], [-6.76, 2.73, 20.68], [-1.59, 5.97, 20.73], [-2.46, 7.32, 21.71], [-0.06, 5.82, 22.02], [-3.17, 0.03, 23.07], [-3.39, 5.88, 22.91], [-0.91, 7.23, 22.94], [-2.54, 4.26, 23.74], [-5.74, -0.56, 45.19], [-7.54, -3.68, 45.19], [-7.53, -2.04, 45.17], [-6.13, -2.86, 45.17], [-0.76, 8.07, 44.75], [-4.52, 5.95, 44.78], [-6.1, 1.53, 44.02], [-7.55, 2.37, 44.02], [-3.82, -1.62, 43.77], [-5.72, 3.86, 44.06], [-6.63, -2.11, 42.9], [-0.87, 7.87, 42.93], [-6.2, 0.33, 42.67], [-4.74, -0.52, 42.67], [-0.13, 0.38, 42.1], [-3.93, -1.82, 41.93], [-4.75, 3.88, 41.4], [-6.19, 4.71, 41.4], [-4.67, 5.68, 41.0], [-6.61, 2.35, 40.97], [-5.74, -0.55, 40.38], [-0.06, 0.5, 40.36], [-7.6, -2.1, 39.96], [-6.14, -2.94, 39.96], [-0.82, 7.96, 39.49], [-4.62, 5.76, 39.19], [-6.14, 1.45, 38.71], [-7.6, 2.29, 38.71], [-3.87, -1.7, 38.32], [-5.73, 3.84, 38.3], [-6.61, -2.05, 37.7], [-0.87, 7.88, 37.68], [-6.19, 0.33, 37.29], [-4.73, -0.5, 37.29], [-0.11, 0.41, 36.81], [-3.91, -1.78, 36.51], [-4.73, 3.89, 36.04], [-6.19, 4.72, 36.03], [-4.67, 5.68, 35.64], [-6.61, 2.35, 35.62], [-5.74, -0.55, 35.03], [-0.06, 0.5, 35.0], [-7.6, -2.1, 34.61], [-6.14, -2.94, 34.61], [-0.82, 7.96, 34.13], [-4.62, 5.76, 33.84], [-6.14, 1.45, 33.36], [-7.6, 2.29, 33.36], [-3.87, -1.7, 32.97], [-5.73, 3.84, 32.94], [-6.61, -2.05, 32.35], [-0.87, 7.88, 32.33], [-6.19, 0.33, 31.94], [-4.73, -0.5, 31.93], [-0.11, 0.41, 31.46], [-3.91, -1.78, 31.16], [-4.73, 3.89, 30.68], [-6.19, 4.72, 30.68], [-4.67, 5.68, 30.29], [-6.61, 2.35, 30.27], [-5.76, -0.57, 29.47], [-0.04, 0.53, 29.6], [-7.58, -2.07, 29.25], [-6.13, -2.91, 29.26], [-0.78, 8.02, 28.68], [-4.59, 5.81, 28.54], [-6.12, 1.47, 27.94], [-7.58, 2.32, 27.93], [-3.83, -1.69, 27.69], [-5.9, 4.02, 27.68], [-6.39, -1.68, 25.01], [-0.89, 7.87, 26.83], [-6.22, 0.24, 26.6], [-4.78, -0.59, 26.6], [-0.19, 0.37, 25.79], [-3.95, -1.89, 25.89], [-4.78, 3.84, 25.58], [-6.17, 4.66, 25.43], [-4.71, 5.45, 25.46], [-6.35, 2.16, 24.94], [-1.93, 6.03, 45.19], [-3.74, 2.91, 45.19], [-3.73, 4.54, 45.17], [-2.33, 3.73, 45.17], [-4.56, 1.48, 44.75], [-0.72, 3.75, 44.78], [-2.3, -0.67, 44.02], [-3.75, 0.17, 44.02], [-0.01, 4.97, 43.77], [-1.92, 1.67, 44.06], [-2.83, 4.47, 42.9], [-4.68, 1.28, 42.93], [-2.4, 6.91, 42.67], [-0.94, 6.07, 42.67], [-3.93, 2.57, 42.1], [-0.13, 4.76, 41.93], [-0.95, 1.68, 41.4], [-2.39, 2.52, 41.4], [-0.87, 3.49, 41.0], [-2.81, 0.15, 40.97], [-1.93, 6.03, 40.38], [-3.86, 2.69, 40.36], [-3.8, 4.49, 39.96], [-2.34, 3.65, 39.96], [-4.62, 1.38, 39.49], [-0.82, 3.57, 39.19], [-2.34, -0.74, 38.71], [-3.8, 0.1, 38.71], [-0.06, 4.89, 38.32], [-1.93, 1.64, 38.3], [-2.81, 4.54, 37.7], [-4.67, 1.29, 37.68], [-2.39, 6.92, 37.29], [-0.93, 6.08, 37.29], [-3.91, 2.61, 36.81], [-0.11, 4.8, 36.51], [-0.93, 1.69, 36.04], [-2.39, 2.53, 36.03], [-0.87, 3.49, 35.64], [-2.81, 0.15, 35.62], [-1.93, 6.03, 35.03], [-3.86, 2.69, 35.0], [-3.8, 4.49, 34.61], [-2.34, 3.65, 34.61], [-4.62, 1.38, 34.13], [-0.82, 3.57, 33.84], [-2.34, -0.74, 33.36], [-3.8, 0.1, 33.36], [-0.06, 4.89, 32.97], [-1.93, 1.64, 32.94], [-2.81, 4.54, 32.35], [-4.67, 1.29, 32.33], [-2.39, 6.92, 31.94], [-0.93, 6.08, 31.93], [-3.91, 2.61, 31.46], [-0.11, 4.8, 31.16], [-0.93, 1.69, 30.68], [-2.39, 2.53, 30.68], [-0.87, 3.49, 30.29], [-2.81, 0.15, 30.27], [-1.93, 6.05, 29.56], [-3.85, 2.7, 29.61], [-3.79, 4.5, 29.24], [-2.33, 3.65, 29.24], [-4.59, 1.43, 28.69], [-0.8, 3.62, 28.53], [-2.32, -0.72, 27.94], [-3.78, 0.11, 27.95], [-0.06, 4.91, 27.67], [-1.75, 1.63, 27.65], [-2.82, 4.54, 26.8], [-4.7, 1.19, 26.85], [-2.39, 6.9, 26.54], [-0.92, 6.08, 26.53], [-3.99, 2.46, 25.95], [-0.14, 4.74, 25.86], [-1.01, 1.75, 25.39], [-2.42, 2.55, 25.46], [-1.05, 3.41, 25.36], [-2.83, 0.09, 25.01]], "relaxed_positions_A": [[-5.07, -0.0, 6.65], [-1.86, 0.05, 6.88], [-1.65, 2.76, 6.88], [-4.1, 1.58, 6.88], [-5.07, 2.92, 7.71], [-2.54, 1.46, 8.19], [-5.79, 4.33, 9.06], [-5.93, 1.6, 9.06], [-3.49, 2.84, 9.06], [-5.07, -0.0, 9.92], [-5.07, 2.93, 10.64], [-1.83, 3.0, 11.48], [-4.22, 1.3, 11.48], [-1.55, 0.09, 11.48], [-2.53, 1.46, 12.3], [-5.07, 0.0, 12.86], [-3.23, 2.85, 13.68], [-3.39, 0.16, 13.68], [-0.98, 1.38, 13.68], [-5.07, 2.93, 14.51], [-2.53, 1.46, 15.26], [-4.37, 1.54, 16.09], [-4.22, 4.23, 16.09], [-6.62, 3.01, 16.09], [-5.07, 0.0, 16.91], [-5.07, 2.93, 17.47], [-5.77, 1.39, 18.28], [-3.39, 3.09, 18.28], [-6.05, 4.3, 18.28], [-2.53, 1.45, 19.08], [-5.09, -0.01, 19.79], [-1.89, 0.04, 20.7], [-1.7, 2.77, 20.63], [-4.2, 1.48, 20.77], [-5.11, 3.02, 21.56], [-2.58, 1.54, 21.97], [-5.89, 4.36, 22.69], [-6.04, 1.66, 23.06], [-3.52, 2.9, 22.75], [-5.09, 0.03, 22.75], [-0.0, -0.0, 6.65], [-4.39, 4.44, 6.88], [-4.19, -1.63, 6.88], [-6.64, -2.81, 6.88], [-0.0, 2.92, 7.71], [-5.07, 5.85, 8.19], [-0.72, 4.33, 9.06], [-0.86, 1.6, 9.06], [-6.03, -1.55, 9.06], [-0.0, 8.78, 9.92], [-0.0, 2.93, 10.64], [-4.37, -1.39, 11.48], [-6.75, -3.09, 11.48], [-4.09, 4.48, 11.48], [-5.07, -2.93, 12.3], [0.0, 0.0, 12.86], [-5.77, -1.54, 13.68], [-5.92, 4.55, 13.68], [-3.52, 5.77, 13.68], [-7.6, -1.46, 14.51], [-5.07, -2.93, 15.26], [-6.9, -2.85, 16.09], [-6.75, -0.16, 16.09], [-1.55, 3.01, 16.09], [0.0, 0.0, 16.91], [-7.6, -1.46, 17.47], [-0.7, 1.39, 18.28], [-5.92, -1.3, 18.28], [-0.98, 4.3, 18.28], [-5.1, 5.84, 19.11], [-0.02, 0.02, 19.93], [-4.39, 4.49, 20.64], [-4.24, -1.51, 20.86], [-6.63, -2.76, 20.66], [-0.07, 2.9, 21.59], [-5.03, 5.87, 22.05], [-0.83, 4.34, 22.79], [-0.89, 1.57, 22.73], [-6.06, -1.6, 23.04], [-0.01, 0.07, 23.61], [-2.54, 4.39, 6.65], [-6.93, 0.05, 6.88], [-6.72, 2.76, 6.88], [-1.57, 5.97, 6.88], [-2.54, 7.31, 7.71], [-0.0, 5.85, 8.19], [-3.25, -0.06, 9.06], [-3.4, 5.99, 9.06], [-0.96, 7.23, 9.06], [-2.54, 4.39, 9.92], [-2.54, 7.32, 10.64], [-6.9, 3.0, 11.48], [-1.68, 5.69, 11.48], [-6.62, 0.09, 11.48], [0.0, 5.85, 12.3], [-2.53, 4.39, 12.86], [-0.7, 7.24, 13.68], [-0.85, 4.55, 13.68], [-6.05, 1.38, 13.68], [-2.53, 7.32, 14.51], [0.0, 5.85, 15.26], [-1.83, 5.93, 16.09], [-1.68, -0.16, 16.09], [-4.09, -1.38, 16.09], [-2.53, 4.39, 16.91], [-2.53, -1.46, 17.47], [-3.23, 5.78, 18.28], [-0.85, 7.48, 18.28], [-3.52, -0.09, 18.28], [-7.59, 1.49, 19.12], [-2.54, 4.42, 19.87], [-6.83, 0.07, 20.8], [-6.76, 2.74, 20.67], [-1.59, 5.98, 20.71], [-2.49, 7.32, 21.68], [-0.08, 5.81, 22.05], [-3.19, 0.03, 23.06], [-3.4, 5.9, 22.87], [-0.95, 7.25, 22.9], [-2.63, 4.3, 23.86], [-5.7, -0.56, 45.19], [-7.5, -3.68, 45.2], [-7.5, -2.05, 45.18], [-6.09, -2.86, 45.18], [-0.72, 8.06, 44.76], [-4.48, 5.94, 44.79], [-6.07, 1.52, 44.03], [-7.51, 2.36, 44.03], [-3.78, -1.62, 43.78], [-5.68, 3.86, 44.07], [-6.59, -2.12, 42.91], [-0.83, 7.86, 42.94], [-6.16, 0.32, 42.68], [-4.7, -0.52, 42.68], [-0.09, 0.37, 42.11], [-3.89, -1.83, 41.94], [-4.71, 3.87, 41.41], [-6.15, 4.7, 41.41], [-4.63, 5.68, 41.0], [-6.57, 2.34, 40.98], [-5.7, -0.56, 40.39], [-0.02, 0.49, 40.36], [-7.56, -2.11, 39.97], [-6.1, -2.95, 39.97], [-0.78, 7.95, 39.49], [-4.58, 5.76, 39.2], [-6.1, 1.45, 38.72], [-7.56, 2.28, 38.72], [-3.83, -1.71, 38.33], [-5.69, 3.83, 38.31], [-6.57, -2.05, 37.71], [-0.83, 7.87, 37.69], [-6.16, 0.33, 37.3], [-4.7, -0.51, 37.3], [-0.07, 0.41, 36.82], [-3.87, -1.79, 36.52], [-4.69, 3.88, 36.04], [-6.15, 4.72, 36.04], [-4.63, 5.68, 35.65], [-6.57, 2.34, 35.63], [-5.7, -0.56, 35.03], [-0.02, 0.49, 35.01], [-7.56, -2.11, 34.62], [-6.1, -2.95, 34.62], [-0.78, 7.95, 34.14], [-4.58, 5.76, 33.85], [-6.1, 1.45, 33.37], [-7.56, 2.28, 33.37], [-3.83, -1.71, 32.98], [-5.69, 3.83, 32.95], [-6.57, -2.05, 32.36], [-0.83, 7.87, 32.34], [-6.16, 0.33, 31.95], [-4.7, -0.51, 31.94], [-0.07, 0.41, 31.46], [-3.87, -1.79, 31.17], [-4.69, 3.88, 30.69], [-6.15, 4.72, 30.69], [-4.63, 5.68, 30.3], [-6.57, 2.34, 30.27], [-5.73, -0.61, 29.3], [-0.0, 0.52, 29.63], [-7.55, -2.08, 29.28], [-6.09, -2.92, 29.28], [-0.75, 8.0, 28.72], [-4.56, 5.78, 28.54], [-6.08, 1.47, 27.95], [-7.54, 2.31, 27.95], [-3.8, -1.71, 27.68], [-5.9, 4.03, 27.69], [-6.34, -1.71, 25.1], [-0.84, 7.85, 26.87], [-6.19, 0.23, 26.64], [-4.74, -0.61, 26.63], [-0.13, 0.32, 25.8], [-3.9, -1.88, 25.89], [-4.7, 3.8, 25.55], [-6.1, 4.62, 25.38], [-4.63, 5.43, 25.42], [-6.34, 2.13, 25.02], [-1.89, 6.02, 45.19], [-3.7, 2.9, 45.2], [-3.69, 4.54, 45.18], [-2.29, 3.72, 45.18], [-4.52, 1.47, 44.76], [-0.68, 3.75, 44.79], [-2.26, -0.67, 44.03], [-3.71, 0.16, 44.03], [0.03, 4.96, 43.78], [-1.88, 1.66, 44.07], [-2.79, 4.47, 42.91], [-4.64, 1.28, 42.94], [-2.36, 6.9, 42.68], [-0.9, 6.06, 42.68], [-3.89, 2.57, 42.11], [-0.09, 4.76, 41.94], [-0.91, 1.67, 41.41], [-2.35, 2.51, 41.41], [-0.83, 3.48, 41.0], [-2.77, 0.14, 40.98], [-1.89, 6.02, 40.39], [-3.82, 2.68, 40.36], [-3.76, 4.48, 39.97], [-2.3, 3.64, 39.97], [-4.58, 1.37, 39.49], [-0.78, 3.56, 39.2], [-2.3, -0.75, 38.72], [-3.76, 0.09, 38.72], [-0.02, 4.88, 38.33], [-1.89, 1.63, 38.31], [-2.77, 4.53, 37.71], [-4.63, 1.28, 37.69], [-2.35, 6.91, 37.3], [-0.89, 6.08, 37.3], [-3.87, 2.6, 36.82], [-0.07, 4.8, 36.52], [-0.89, 1.69, 36.04], [-2.35, 2.52, 36.04], [-0.83, 3.48, 35.65], [-2.77, 0.14, 35.63], [-1.89, 6.02, 35.03], [-3.82, 2.68, 35.01], [-3.76, 4.48, 34.62], [-2.3, 3.64, 34.62], [-4.58, 1.37, 34.14], [-0.78, 3.56, 33.85], [-2.3, -0.75, 33.37], [-3.76, 0.09, 33.37], [-0.02, 4.88, 32.98], [-1.89, 1.63, 32.95], [-2.77, 4.53, 32.36], [-4.63, 1.28, 32.34], [-2.35, 6.91, 31.95], [-0.89, 6.08, 31.94], [-3.87, 2.6, 31.46], [-0.07, 4.8, 31.17], [-0.89, 1.69, 30.69], [-2.35, 2.52, 30.69], [-0.83, 3.48, 30.3], [-2.77, 0.14, 30.27], [-1.91, 6.02, 29.55], [-3.81, 2.7, 29.64], [-3.75, 4.49, 29.28], [-2.29, 3.65, 29.27], [-4.54, 1.42, 28.7], [-0.77, 3.6, 28.54], [-2.27, -0.73, 27.96], [-3.74, 0.1, 27.96], [-0.02, 4.89, 27.67], [-1.68, 1.59, 27.69], [-2.77, 4.53, 26.83], [-4.66, 1.19, 26.88], [-2.35, 6.88, 26.59], [-0.89, 6.06, 26.57], [-3.96, 2.4, 25.94], [-0.1, 4.73, 25.87], [-0.96, 1.71, 25.38], [-2.38, 2.49, 25.48], [-1.02, 3.39, 25.36], [-2.8, 0.06, 25.05]], "largest_force_eV_per_A": 0.041}, "notes_on_the_results": {"warnings": ["The slab of MgB₄ carries a field, by which its levels are put 0.20 eV higher at the interface than in its middle. The values are less sure for that.", "Alone, the slab of MgB₄ has states deep in its gap, as a face that isn't fully reconstructed does. Its bare levels, the dipole and the work may therefore be far from a real surface's, and so may the line-up where the crystals hardly bond.", "The joined cell has rearranged, moving an atom of Mg in MgB₄ by 1.9 Å, and another search could end elsewhere.", "Alone, the slab of MgB₄ has rearranged, moving an atom of Mg by 1.3 Å. Its bare levels are that slab's, and the work is measured against it."], "why_null": "Values of bare_ionisation_energy_eV and bare_electron_affinity_eV that aren't known to be sound are left out."}, "run_times": ["structure search with the learned potential PET-MAD and D3 (280 atoms): 711 s on 16 vCPUs (AMD EPYC).", "r²SCAN+rVV10 potentials and edges of a bulk crystal in our DFT code, 2 runs (10 to 20 atoms): 4 to 10 s each on 16 vCPUs (AMD EPYC).", "HSE06 band edges of a bulk crystal in our DFT code, 2 runs (10 to 20 atoms): 6 to 10 s each on 16 vCPUs (AMD EPYC).", "r²SCAN+rVV10 relaxation of a slab in our DFT code, 3 runs (120 to 280 atoms): 91 to 570 s each on 16 vCPUs (Intel Xeon).", "r²SCAN+rVV10 single point of a slab in our DFT code, 3 runs (120 to 280 atoms): 117 to 573 s each on 16 vCPUs (AMD EPYC, Intel Xeon).", "HSE06 band edges of ZnTiO₃, at listed points and over the zone, in our DFT code (10 atoms): 15 s on 16 vCPUs (AMD EPYC).", "HSE06 band edges of MgB₄, at listed points and over the zone, in our DFT code (20 atoms): 13 s on 16 vCPUs (AMD EPYC)."]}